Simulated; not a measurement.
{"formula": "Rb5Hf2F13", "space_group": "C2/m", "property": "effective masses", "method": {"name": "r²SCAN without spin–orbit coupling or phonons, as the bare bands' conductivity masses, averaged over each edge's carriers at 300 K", "program": "The DFT code and BoltzTraP2 26.3.1", "known_error": "We have no test on bands as narrow as its holes', whose masses depend strongly on the functional, and whose real carriers often hop as small polarons, while in our tests the electrons' masses of 12 semiconductors were 8% off HSE06's."}, "notes": ["A carrier's mass is the harmonic mean over directions.", "The distance to the next band is the least at one k-point, among the states within 0.1 eV of the edge.", "A density-of-states mass gives the effective density of states at 300 K, and can lie under the conductivity mass where a band isn't parabolic.", "Values are capped at 50 mₑ. A heavier mass is only rough, and the interpolation's noise can make it far too light.", "Coordinates of k are in the reciprocal axes of the conventional cell.", "The remaining notes are on the crystal's structure and ground state.", "The gap of a halide in r²SCAN is typically 25 to 35% too narrow, by our tests."], "values": {"electron_mass_mₑ": 0.6, "electron_masses_by_direction_mₑ": {"at 9° from a": 0.58, "at 9° from the normal to the ab plane": 0.59, "along b": 0.61}, "electron_density_of_states_mass_mₑ": 0.59, "effective_density_of_conduction_states_at_300_K_per_cm3": 1.1e+19, "conduction_bottom_at": "Γ", "distance_to_the_next_conduction_band_eV": 0.72, "hole_mass_mₑ": "over 50", "hole_masses_by_direction_mₑ": {"along b": "over 50", "at 8° from [10−1]": "over 50", "at 25° from the normal to the ab plane": "over 50"}, "hole_density_of_states_mass_mₑ": 25, "effective_density_of_valence_states_at_300_K_per_cm3": 3.2e+21, "valence_top_at": "zone-boundary point k = (1, 0, −0.5)", "distance_to_the_next_valence_band_eV": 0.0}, "structure": {"cell": {"a": 12.953, "b": 6.39, "c": 9.191, "beta": 97.94}, "sites": [["Rb", "2a", 0, 0, 0], ["Rb", "4i", 0.1531, 0, 0.4283], ["Rb", "4i", 0.2781, 0, 0.84], ["Hf", "4i", 0.4275, 0, 0.2688], ["F", "2d", 0, 0.5, 0.5], ["F", "8j", 0.0464, 0.2934, 0.2572], ["F", "8j", 0.1305, 0.3065, 0.9022], ["F", "8j", 0.1666, 0.2954, 0.6392]], "relaxed_in": "r²SCAN", "starting_structure": "a guess, made by putting other elements into another crystal's structure, and relaxing or resizing it with learned potentials"}, "ground_state": {"method": "r²SCAN", "program": "dft", "energy_above_hull_meV_per_atom": 2, "magnetic_order": "none"}, "notes_on_the_results": {"notes": ["Holes, whose edge lies at the zone-boundary point k = (1, 0, −0.5): 55 mₑ along b, 140 at 8° from [10−1] and 150 at 25° from the normal to the ab plane, with a harmonic mean of 94. Their density-of-states mass, with all bands and valleys, is 25.4 mₑ. At the edge's own wavevector, the next band lies 0.03 eV lower. Among the states within 0.1 eV of the edge, that vertical distance falls to zero."]}, "run_times": {"this_property": ["r²SCAN single point with band energies, 5 runs (20 atoms, 30 k-points): from 11 s (bands at 50 k-points) to 30 s (bands at 320 k-points) on 16 vCPUs (Intel Xeon), summing to 1.7 min.", "BoltzTraP2, band interpolation and Boltzmann transport (20 atoms, 10 bands, 264 irreducible k-points): 4 s on 4 vCPUs (AMD EPYC).", "Together these used 27 vCPU-minutes."]}}